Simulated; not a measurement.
{"film": "amorphous In–Ga–Zn oxide (In:Ga:Zn = 4:2:3)", "defect": "one F in place of an O", "series": "F atoms in place of O in amorphous In–Ga–Zn oxide (In:Ga:Zn = 4:2:3), from site to site", "method": "Plane-wave PAW DFT in our DFT code, at the one k-point (¼, ¼, ¼) and at the film's own fixed lattice. r²SCAN found the structures, with the middle of a smooth cutoff at 330 eV in the searches and then at 540 eV. HSE06, DD-PBE0 and HISS are single points at those structures, at 510 eV. DD-PBE0 has 1/ε∞ = 0.267 of exact exchange, by the film's calculated ε∞, and HISS is a double range-separated hybrid. An even number of electrons was relaxed without spin, and then tested for a lower magnetic state in r²SCAN, but not in the hybrids. \"HSE06, relaxed\" is no single point, but has each structure converged again in HSE06. At each charge DFT relaxed starting structures about the site. Where a first round of those gave a form of the wanted sort, with an even number of electrons, a learned potential proposed more. The lowest form of that sort was taken, which needn't be the lowest in the cell. Where hops were searched, it then settled, step by step, into any lower minimum that it reaches with its charge kept, either over less than 0.2 eV or, if that minimum is no hop away, by a way no higher than its lowest hop. The film wasn't annealed about it. At +1 it's the ion F⁻ at the chosen O's site, or within 2.5 Å of it. At −1, r²SCAN searched for a form that traps two further electrons on metals, of which one lies within 4.2 Å of that site or of the ion. Where there is none, or the level (+1/−1) lies over the conduction edge, it's a shallow donor as far as this search shows, and any such trap is at most metastable. Its starts had the ion at or beside its site, so that form and level are for an ion that has had no time to diffuse away. Parting into a neutral vacancy and a distant ion is often lower, and is estimated apart, where both were calculated. That adds the vacancy's formation energy to that of the added ion that is its cell's lowest in r²SCAN, with no interaction or barrier. Charge 0 wasn't searched, since all three traps of one electron that we tested gave it to the band in a larger cell. A hop moves the defect by over 1.5 Å, or changes which anions are bonded to each other. It keeps its charge all the way, and in r²SCAN has a barrier back of at least 0.15 eV. Ways on which the charge leaves for a band weren't aimed at, and don't count. A move of under 2.5 Å counts only if the ion both loses a metal and gains one. Changing places with an O was hardly searched. A hop may only cross the void that it's in, and leaving that can take several times as much, so the lowest doesn't show how mobile it is. Its hops were aimed at places between the film's atoms. Most leave its own site vacant, though an O may move in. Those by way of a second vacancy, which may be far lower, weren't searched. A hop's barrier is r²SCAN's highest saddle over the start, with no zero-point energy or correction for images. Where it has several, those within 0.1 eV of that one were tested too, and some lower ones, as where its prefactor is large. Its rate adds the waiting time over any of them that lengthens the wait by a quarter or more in some method. An untested one may still be the slowest. A rate is along that one way, and counts no time in any minimum but the start. A hop's end may fall further. A single hop may be undone, so these aren't the activation energies of diffusion. Climbing-image nudged elastic bands (NEBs) ran towards the likeliest neighbouring minima. A saddle was sought at each hump, and any that converged was relaxed down both sides, until saddles, or NEBs with no hump, joined the two ends, or a few rounds had run. The lowest hops found are given, with each sort of end in turn. Rates are from harmonic transition-state theory with quantum modes and no thermal expansion, times Skodje and Truhlar's tunnelling factor for a parabolic barrier. A prefactor is one saddle's rate divided by exp(−barrier/kT), so it includes the zero-point energy, which the barrier leaves out. Every method's rate has r²SCAN's prefactor, in which any other mode within 15 cm⁻¹ of zero counts as 15. The modes are the whole cell's, at the lower cutoff. Structures and charges are r²SCAN's. A way that was still unjoined after a few rounds of NEBs was dropped, unless those put it under every joined hop, in which case more were run. In, Ga and Zn count as bonded to O, F or N within 2.65, 2.35 and 2.5 Å, and to Cl within 0.35 more. Two anions are bonded within 2.1 Å, or 2.3 with Cl. A metal's count of O leaves out an added O₂. Its bond to O is broken or made if it passes that length by 0.15 Å on both sides.", "film's_making": "The film is modelled by 6 cubic, periodic and stoichiometric cells of 168 atoms, with no surface and no hydrogen of their own. A learned potential cooled each from a melt, at 10 K/ps from 1,900 to 700 K, at no pressure. 2 more of this film's cells were dropped for beginning to crystallise. r²SCAN relaxed the cells to zero pressure, though a cube keeps a shear stress of about 1 GPa, and aged them: it put a vacancy (neutral, and +2) or a proton at each O, or a hydride beside each metal atom, relaxed, undid that and relaxed again, and kept any form that was over 0.04 eV lower with no O–O or metal–metal bond. A wider search can still find lower ones. A sputtered or ALD film isn't made so, and its structure may differ.", "known_errors": "At 14 sites of seven such defects in two compositions, r²SCAN's search was repeated with about twice the starts and paths. Two, of F and Cl in an O's place, found lower starts and hadn't ended. Of the others' 14 lowest barriers, eight stayed within 0.05 eV, and six fell, by 3 to 23%, so a lower hop is often missed. Converged again in cells four times as large, in r²SCAN at the lower cutoff, 13 barriers moved by 0.06 eV (root mean square; 4% of their mean), and one of them by about 20%. Another, which moves 26 atoms, didn't converge there. At the same structures, 94 r²SCAN barriers, none of them O₂'s, differed in VASP by 0.05 eV (root mean square; 4% of their mean), and the oxide ion's by 9%. Against the RPA at the same structures, 131 barriers of F, Cl, N₂ and the oxide ion differed by 8% in r²SCAN, 4% in HSE06, 5% in DD-PBE0 and 14% in HISS (root mean squares, over their mean of 1.3 eV). These defects' prefactors weren't tested, and nor was the harmonic approximation.", "lab_check": "We know of no measured barrier or rate that is surely this defect's, so these values are unchecked.", "cell": {"atoms": "In32 Ga16 Zn24 O96", "side_Å": 12.91, "film's_density_g/cm³": 6.04}, "site": "cell 5, site 72 (In3), an O that was chosen at random, apart from its cell's others", "charges": [{"charge": "+1", "start": {"it_is": "a fluoride ion", "its_anions": [{"atom": "F", "its_metals_(and_how_many_O_each_has)": "In at 2.10 Å (5 O), In at 2.23 Å (5 O), Zn at 2.31 Å (4 O)", "Bader_charge_e": -0.8}]}, "search": "18 relaxations at neighbouring places, 16 NEBs and 16 saddles, some of which may be the same", "hops": [{"hop": "F moves to another place", "its_move_Å": 3.39, "its_metals": {"kept": "none", "lost": "In2Zn", "gained": "InZn"}, "from_its_site_at_the_start_and_the_end_Å": [1.4, 2.3], "an_O_ends_within_1_Å_of_where_it_was": false, "saddles_on_the_way": 2, "film's_change": {"furthest_move": "F by 3.39 Å", "move_over_0.5_Å": "1 F, 2 Zn and 1 O", "bonds_broken": "1 In–O and 1 Zn–O", "bonds_made": "1 In–O and 3 Ga–O"}, "saddle": {"its_unstable_mode_moves_most": "Zn", "its_anions": [{"atom": "F", "its_metals_(and_how_many_O_each_has)": "In at 2.11 Å (5 O), Zn at 2.30 Å (4 O)", "Bader_charge_e": -0.79}], "atoms_within_3.5_Å_of_the_moving_F_xyz": "F 0.00 0.00 0.00; In 0.81 1.67 -1.01; Zn -0.61 -1.06 -1.95; O -0.44 0.80 -2.48; Zn -2.43 -0.48 1.09; O 1.47 0.10 2.32; O 0.18 -2.59 -0.91; O -2.76 0.02 -0.68; O -0.66 3.07 -0.38; O 2.77 1.06 -1.34; O 1.79 2.71 0.72; O -1.79 -0.49 2.91; O -0.92 2.37 2.39", "imaginary_wavenumber_cm⁻¹": 48}, "end": {"it_is": "a fluoride ion", "its_anions": [{"atom": "F", "its_metals_(and_how_many_O_each_has)": "Zn at 2.05 Å (3 O), In at 2.15 Å (5 O)", "Bader_charge_e": -0.8}]}, "end_over_the_start_eV": {"r²SCAN": 0.76, "HSE06": 0.69, "DD-PBE0": 0.7, "HISS": 0.77, "HSE06, relaxed": 0.7}, "barrier_eV": {"r²SCAN": 0.99, "HSE06": 0.96, "DD-PBE0": 0.97, "HISS": 1.06, "HSE06, relaxed": 0.96}, "barrier's_range_across_methods": {"eV": 0.11, "percent_of_their_mean": 11}, "zero-point_change_eV": -0.02, "rates": {"100 °C": {"prefactor_THz": 16.0, "log10_of_the_rate_per_second": {"r²SCAN": -0.2, "HSE06": 0.3, "DD-PBE0": 0.1, "HISS": -1.2, "HSE06, relaxed": 0.2}, "range_in_decades": 1.5}, "250 °C": {"prefactor_THz": 15.0, "log10_of_the_rate_per_second": {"r²SCAN": 3.6, "HSE06": 4.0, "DD-PBE0": 3.8, "HISS": 2.9, "HSE06, relaxed": 3.9}, "range_in_decades": 1.0}, "400 °C": {"prefactor_THz": 15.0, "log10_of_the_rate_per_second": {"r²SCAN": 5.7, "HSE06": 6.0, "DD-PBE0": 5.9, "HISS": 5.2, "HSE06, relaxed": 6.0}, "range_in_decades": 0.8}}}], "barriers_of_the_other_hops_that_were_found,_in_r²SCAN_at_the_lower_cutoff_eV": [2.0, 2.12, 2.18, 2.31, 2.98]}], "note_on_the_runs": "A run of rough relaxations has up to four, with the time of all and the steps of the longest.", "run_times": ["rough r²SCAN relaxations of a search, in our DFT code, 5 runs (168 atoms): 502 to 1,200 s each on 4 vCPUs (AMD EPYC, Intel Xeon).", "rough r²SCAN bands, with their saddles and descents, in our DFT code, 16 runs (168 atoms): 304 to 6,698 s each on 4 vCPUs (AMD EPYC, Intel Xeon).", "r²SCAN saddle search and single point, in our DFT code (168 atoms): 475 s on 8 vCPUs (Intel Xeon).", "single points in HSE06, DD-PBE0, HISS, with the search for lower states, in our DFT code, 2 runs (168 atoms): 986 to 1,717 s each on 16 vCPUs (Intel Xeon).", "HSE06 saddle search and single point, in our DFT code (168 atoms): 1,706 s on 16 vCPUs (Intel Xeon).", "r²SCAN relaxation and single point, in our DFT code (168 atoms): 246 s on 8 vCPUs (AMD EPYC).", "HSE06 relaxation and single point, in our DFT code (168 atoms): 443 s on 16 vCPUs (AMD EPYC).", "the whole cell's rough r²SCAN force constants, by finite differences, in our DFT code, 2 runs (168 atoms): 212 to 240 s each on one H100."]}